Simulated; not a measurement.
{"series": "Ordered monolayers: R = pentafluorophenyl; bare wurtzite ZnO(10-10); 3.98 molecules per nm²", "what_changes": "the head", "about": "These values are gathered from the members' own records, and the series may have further members that aren't given here. A pair of members is compared in the methods that have both. The methods disagree on it if two put it in opposite orders, each by more than any stated margin, and it's otherwise too close to tell if one is within that margin. Signs are counted likewise. A percentage is null where the mean size is within the margin. Agreement between methods doesn't show that they're right.", "quantities": [{"quantity": "the energy of the equation, per molecule, in eV", "methods_and_checks": ["Plane-wave PAW DFT in VASP 6.6.1, at 0 K with no vibrations. rev-vdW-DF2 relaxed the structures, and r²SCAN+rVV10, optB88-vdW and BEEF-vdW are single points on those. These calculations missed our marks against measured monolayers, as their changes of work function are off by 69 to 87%, mostly too negative, and their energies are unchecked. A second, harder search of 55 random layers found a packing over 0.1 eV lower for 3 of them, by up to 0.3 eV (16%). It moved their changes of work function, which depend strongly on the packing, by about 0.14 eV (12%) on average, and by up to 1.6 eV."], "members": [{"member": "R–COOH → RCOO* + H*", "rev-vdW-DF2": -2.52, "r²SCAN+rVV10": -2.79, "optB88-vdW": -2.84, "BEEF-vdW": -2.41}, {"member": "R–PO(OH)₂ → RPO₃H* + H*", "note": "Protons moved as it relaxed. In each cell the molecules have given 3 to the face, where by the equation they give 2. The values are of the relaxed structure.", "rev-vdW-DF2": -3.2, "r²SCAN+rVV10": -3.62, "optB88-vdW": -3.59, "BEEF-vdW": -2.73}, {"member": "R–SH → RS* + H*", "rev-vdW-DF2": -2.13, "r²SCAN+rVV10": -2.41, "optB88-vdW": -2.4, "BEEF-vdW": -1.95}], "agreement": {"margin": 0.1, "all methods": {"on_each_member's_sign": {"agree": 3, "disagree": 0}, "on_each_pair's_order": {"agree": 3, "disagree": 0}}, "r²SCAN+rVV10 against rev-vdW-DF2": {"on_each_member's_sign": {"agree": 3, "disagree": 0}, "on_each_pair's_order": {"agree": 3, "disagree": 0}, "mean_difference": -0.323, "mean_absolute_difference_as_percent_of_the_mean_size": 12.4, "mean_absolute_difference_in_changes_between_members_as_percent_of_their_mean_size": 14.0}, "optB88-vdW against rev-vdW-DF2": {"on_each_member's_sign": {"agree": 3, "disagree": 0}, "on_each_pair's_order": {"agree": 3, "disagree": 0}, "mean_difference": -0.327, "mean_absolute_difference_as_percent_of_the_mean_size": 12.5, "mean_absolute_difference_in_changes_between_members_as_percent_of_their_mean_size": 11.2}, "BEEF-vdW against rev-vdW-DF2": {"on_each_member's_sign": {"agree": 3, "disagree": 0}, "on_each_pair's_order": {"agree": 3, "disagree": 0}, "mean_difference": 0.253, "mean_absolute_difference_as_percent_of_the_mean_size": 9.7, "mean_absolute_difference_in_changes_between_members_as_percent_of_their_mean_size": 33.6}}}, {"quantity": "the change of work function, in eV", "methods_and_checks": ["Plane-wave PAW DFT in VASP 6.6.1, at 0 K with no vibrations. rev-vdW-DF2 relaxed the structures, and r²SCAN+rVV10, optB88-vdW and BEEF-vdW are single points on those. These calculations missed our marks against measured monolayers, as their changes of work function are off by 69 to 87%, mostly too negative, and their energies are unchecked. A second, harder search of 55 random layers found a packing over 0.1 eV lower for 3 of them, by up to 0.3 eV (16%). It moved their changes of work function, which depend strongly on the packing, by about 0.14 eV (12%) on average, and by up to 1.6 eV."], "members": [{"member": "R–COOH → RCOO* + H*", "rev-vdW-DF2": 0.74, "r²SCAN+rVV10": 0.8, "optB88-vdW": 0.77, "BEEF-vdW": 0.91}, {"member": "R–PO(OH)₂ → RPO₃H* + H*", "note": "Protons moved as it relaxed. In each cell the molecules have given 3 to the face, where by the equation they give 2. The values are of the relaxed structure.", "rev-vdW-DF2": 1.11, "r²SCAN+rVV10": 1.18, "optB88-vdW": 1.13, "BEEF-vdW": 1.3}, {"member": "R–SH → RS* + H*", "rev-vdW-DF2": 0.87, "r²SCAN+rVV10": 0.9, "optB88-vdW": 0.89, "BEEF-vdW": 1.03}], "agreement": {"margin": 0.3, "all methods": {"on_each_member's_sign": {"agree": 3, "disagree": 0}, "on_each_pair's_order": {"agree": 1, "disagree": 0, "too_close_to_tell": 2}}, "r²SCAN+rVV10 against rev-vdW-DF2": {"on_each_member's_sign": {"agree": 3, "disagree": 0}, "on_each_pair's_order": {"agree": 1, "disagree": 0, "too_close_to_tell": 2}, "mean_difference": 0.0533, "mean_absolute_difference_as_percent_of_the_mean_size": 5.9, "mean_absolute_difference_in_changes_between_members_as_percent_of_their_mean_size": null}, "optB88-vdW against rev-vdW-DF2": {"on_each_member's_sign": {"agree": 3, "disagree": 0}, "on_each_pair's_order": {"agree": 1, "disagree": 0, "too_close_to_tell": 2}, "mean_difference": 0.0233, "mean_absolute_difference_as_percent_of_the_mean_size": 2.6, "mean_absolute_difference_in_changes_between_members_as_percent_of_their_mean_size": null}, "BEEF-vdW against rev-vdW-DF2": {"on_each_member's_sign": {"agree": 3, "disagree": 0}, "on_each_pair's_order": {"agree": 1, "disagree": 0, "too_close_to_tell": 2}, "mean_difference": 0.173, "mean_absolute_difference_as_percent_of_the_mean_size": 19.1, "mean_absolute_difference_in_changes_between_members_as_percent_of_their_mean_size": null}}}]}